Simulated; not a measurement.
{"subject": "Diffusion of V along the (10-12)[1-210] symmetric tilt boundary of Ru (hcp)", "series": ["Solutes and the host's own atoms diffusing along the (10-12)[1-210] symmetric tilt boundary of Ru (hcp), in which the moving element changes", "Diffusion of V along grain boundaries of Ru (hcp), in which the boundary changes", "Diffusion of V along the (10-12)[1-210] symmetric tilt boundary of metals, in which the host changes"], "method": "Plane-wave PAW r²SCAN, at a cutoff of 450 eV, with no spin–orbit coupling, zero-point energy, tunnelling or entropy. The periodic cell has 128 sites and one defect, 8.3 Å from its images. Its size is fixed, as are the atoms at its second boundary, 12.7 Å away. The perfect crystal's cell has 96 sites, and meshes that are about as dense. A learned potential proposed the defect's forms and the hops between them, some of several atoms at once, within about 4.5 Å of the boundary. An optimiser of ours then relaxed on r²SCAN's forces the forms that might be lowest, and the forms and saddles of the lowest routes, aiming at 0.03 eV/Å, on 6 k-points and with a Gaussian smearing of 0.25 eV. It passed by those of the host's hops that the potential, corrected by the case's DFT results, put about 0.3 eV or more under their route's top. Hops in which atoms pass from site to site in a ring round the cell were left out. Each relaxed hop was traced from end to end, in steps that move no atom by more than about 1 Å, so a short one may have no points but its ends and its top. No frequencies were calculated. Each energy is a single point on 36 k-points, with a search for lower electronic states, extrapolated from a smearing of 0.15 eV. There the program solves a few k-points and interpolates to the rest, and the search's trials take a coarser mesh. The other methods are such single points on r²SCAN's deciding structures, on 36 k-points, scaled to their own volume of Ru: PBEsol (360 eV, lengths × 0.9954) and RPBE (360 eV, lengths × 1.0116). Lengths, charges and moments are r²SCAN's. A route is a chain of hops that carries V on without end, at least partly along the named direction, and its migration barrier is its highest point over that defect's lowest form. A guest and its vacancy or extra atom travel together, within about half the cell's width, so routes on which they part are left out. Each activation energy counts from the lowest state in its own cell, so where the boundary binds the mover it can have a higher one than the crystal and still carry more. An activation energy adds the cost of forming that defect from the lowest state of V in the same cell, with the host's atoms taken from or given to the perfect crystal.", "known_errors": "In random cases without a gap, a second search, twice as hard and on another potential, changed the easiest direction's value by 0.03 eV on average (2% of the mean value), and by over 0.1 eV in 4 of 32, and the other direction's by 0.02 eV on average (1% of the mean value), and by over 0.1 eV in 3 of 32. In tests, mostly of metals' grain boundaries, a new search in a cell of about twice the area changed the easiest direction's value by 0.15 eV on average (8% of the mean value), and by over 0.1 eV in 7 of 12, and the other direction's by 0.13 eV on average (6% of the mean value), and by over 0.1 eV in 3 of 11. One ordered boundary or interface at 0 K isn't a real one, which is more disordered and has many routes.", "lab_check": "This sort missed its lab check, of activation energies in metals. Differences between guests in one metal were off by 0.41 eV, or 148% of their measured size. Differences between metals' self-diffusion were off by 0.50 eV, or 54% of their measured size. Most guests' measurements are of the triple product, which includes segregation, and were compared with the route's top over the guest in the perfect crystal. The median of three of our higher-energy boundaries stood for a polycrystal. Each was taken in its easiest direction, though a real polycrystal needs the harder ones too.", "clean_boundary": {"method": "r²SCAN", "crystal": "hcp", "disorientation_deg": 84.59, "energy_J_m2": 0.97, "excess_volume_A": 0.09, "work_of_separation_J_m2": 5.69, "roomiest_hole_radius_A": 1.89, "roomiest_hole_radius_in_the_bulk_A": 1.89, "repeat_in_coincidence_cells": 1, "found_by": "A search of 2,447 trials on interatomic potentials, ranked by the learned PET-MAD, varied the grains' slide, the boundary's number of atoms and its repeat, at the crystal's composition. r²SCAN relaxed the lowest candidates, and this is the lowest of those that ended soundly, or the simplest that ties with it."}, "doubts": ["Some of these results are doubtful; see the notes after them."], "in_the_perfect_crystal": [{"defect": "V on a site", "searched": {"PET-MAD": {"starts": 5, "forms": 1}, "r²SCAN": {"forms": 1}}, "forms": [{"form": "A", "V": {"neighbours_A": {"Ru": [2.63, 2.63, 2.63, 2.63, 2.63, 2.63, 2.7, 2.7, 2.7, 2.7, 2.7, 2.71]}, "next_atom_beyond_those_A": 3.78, "Voronoi_volume_A3": 13.4, "from_the_nearest_Ru_site_A": 0.0, "Bader_charge_e": 1.17, "moment_muB": 0.0}, "over_the_lowest_form_eV": {"r²SCAN": 0.0}}], "lowest_form_over_the_lowest_state_of_V_here_eV": {"r²SCAN": 0.0, "PBEsol": 0.0, "RPBE": 0.0}}, {"defect": "V in place of Ru, with one Ru vacancy", "searched": {"PET-MAD": {"starts": 40, "forms": 13, "paths": 42}, "r²SCAN": {"forms": 11, "paths": 2, "further_tops_looked_at": 2}}, "forms": [{"form": "A", "V": {"neighbours_A": {"Ru": [2.61, 2.62, 2.63, 2.64, 2.65, 2.67, 2.68, 2.69, 2.7, 2.71, 2.72, 2.72]}, "next_atom_beyond_those_A": 3.75, "Voronoi_volume_A3": 13.4, "from_the_nearest_Ru_site_A": 0.04, "Bader_charge_e": 1.17, "moment_muB": 0.0}, "emptiest_Ru_site_before_it_was_emptied": {"neighbours_A": {"Ru": [2.64, 2.64, 2.64, 2.64, 2.64, 2.64, 2.7, 2.7, 2.7, 2.7, 2.7, 2.7]}, "next_atom_beyond_those_A": 3.78, "Voronoi_volume_A3": 13.5}, "nearest_atom_to_that_site_now_A": 2.61, "V_to_that_A": 5.02, "over_the_lowest_form_eV": {"r²SCAN": 0.0}}, {"form": "B", "V": {"neighbours_A": {"Ru": [2.63, 2.63, 2.63, 2.63, 2.63, 2.63, 2.7, 2.7, 2.71, 2.71, 2.71, 2.71]}, "next_atom_beyond_those_A": 3.77, "Voronoi_volume_A3": 13.4, "from_the_nearest_Ru_site_A": 0.01, "Bader_charge_e": 1.18, "moment_muB": 0.0}, "emptiest_Ru_site_before_it_was_emptied": {"neighbours_A": {"Ru": [2.64, 2.64, 2.64, 2.64, 2.64, 2.64, 2.7, 2.7, 2.7, 2.7, 2.7, 2.7]}, "next_atom_beyond_those_A": 3.78, "Voronoi_volume_A3": 13.5}, "nearest_atom_to_that_site_now_A": 2.61, "V_to_that_A": 5.41, "over_the_lowest_form_eV": {"r²SCAN": 0.06}}, {"form": "C", "V": {"neighbours_A": {"Ru": [2.6, 2.61, 2.63, 2.64, 2.65, 2.66, 2.66, 2.7, 2.71, 2.73, 2.74]}, "next_atom_beyond_those_A": 3.74, "Voronoi_volume_A3": 14.5, "from_the_nearest_Ru_site_A": 0.05, "Bader_charge_e": 1.15, "moment_muB": 0.0}, "emptiest_Ru_site_before_it_was_emptied": {"neighbours_A": {"Ru": [2.64, 2.64, 2.64, 2.64, 2.64, 2.64, 2.7, 2.7, 2.7, 2.7, 2.7, 2.7]}, "next_atom_beyond_those_A": 3.78, "Voronoi_volume_A3": 13.5}, "nearest_atom_to_that_site_now_A": 2.59, "V_to_that_A": 2.59, "over_the_lowest_form_eV": {"r²SCAN": 0.09}}, {"form": "D", "V": {"neighbours_A": {"Ru": [2.6, 2.6, 2.64, 2.64, 2.64, 2.64, 2.65, 2.7, 2.72, 2.76, 2.78]}, "next_atom_beyond_those_A": 3.72, "Voronoi_volume_A3": 14.5, "from_the_nearest_Ru_site_A": 0.07, "Bader_charge_e": 1.15, "moment_muB": 0.0}, "emptiest_Ru_site_before_it_was_emptied": {"neighbours_A": {"Ru": [2.64, 2.64, 2.64, 2.64, 2.64, 2.64, 2.7, 2.7, 2.7, 2.7, 2.7, 2.7]}, "next_atom_beyond_those_A": 3.78, "Voronoi_volume_A3": 13.5}, "nearest_atom_to_that_site_now_A": 2.6, "V_to_that_A": 2.65, "over_the_lowest_form_eV": {"r²SCAN": 0.17}}], "lowest_form_over_the_lowest_state_of_V_here_eV": {"r²SCAN": 2.81, "PBEsol": 3.03, "RPBE": 2.64}, "main_hops": [{"hop": 1, "between_forms": ["C", "C"], "atoms_that_move_A": [["V", 2.54]], "V_at_the_top": {"neighbours_A": {"Ru": [2.4, 2.4, 2.4, 2.4]}, "next_atom_beyond_those_A": 2.98, "Voronoi_volume_A3": 16.9, "Bader_charge_e": 1.16, "moment_muB": -0.0}, "top_over_its_two_ends_eV": {"r²SCAN": [1.11, 1.11]}, "top_over_the_lowest_form_eV": {"r²SCAN": 1.2}}, {"hop": 2, "between_forms": ["C", "D"], "atoms_that_move_A": [["Ru", 2.58]], "Ru_at_the_top": {"neighbours_A": {"V": [2.3], "Ru": [2.43, 2.49, 2.59, 2.83, 2.88]}, "next_atom_beyond_those_A": 3.08, "Voronoi_volume_A3": 17.1, "Bader_charge_e": -0.11, "moment_muB": -0.0}, "top_over_its_two_ends_eV": {"r²SCAN": [2.06, 1.99]}, "top_over_the_lowest_form_eV": {"r²SCAN": 2.15}}], "lowest_route_in_any_direction": {"hops_in_a_repeat": 6, "repeat_A": 4.26, "highest_hop": 2, "migration_barrier_eV": {"r²SCAN": 2.15, "PBEsol": 2.22, "RPBE": 2.0}}}, {"defect": "V as an interstitial, or on a site beside an interstitial Ru atom", "not_calculated": "The learned potential put this defect's forms, and any routes that it found, over 1 eV above another's."}], "at_the_boundary": [{"defect": "V on a site", "searched": {"PET-MAD": {"starts": 22, "forms": 6}, "r²SCAN": {"forms": 3}}, "forms": [{"form": "A", "V": {"height_A": 0.0, "neighbours_A": {"Ru": [2.49, 2.49, 2.49, 2.49, 2.56, 2.63, 2.63, 2.63, 2.63, 2.76, 2.76]}, "next_atom_beyond_those_A": 3.53, "Voronoi_volume_A3": 12.6, "from_the_nearest_Ru_site_A": 0.01, "Bader_charge_e": 1.14, "moment_muB": 0.0}, "over_the_lowest_form_eV": {"r²SCAN": 0.0}}], "lowest_form_over_the_lowest_state_of_V_here_eV": {"r²SCAN": 0.0, "PBEsol": 0.0, "RPBE": 0.0}}, {"defect": "V in place of Ru, with one Ru vacancy", "searched": {"PET-MAD": {"starts": 122, "forms": 102, "paths": 268}, "r²SCAN": {"forms": 14, "paths": 13, "further_tops_looked_at": 7}}, "forms": [{"form": "A", "V": {"height_A": 0.0, "neighbours_A": {"Ru": [2.43, 2.44, 2.51, 2.51, 2.58, 2.58, 2.59, 2.63, 2.63, 2.83]}, "next_atom_beyond_those_A": 3.49, "Voronoi_volume_A3": 13.0, "from_the_nearest_Ru_site_A": 0.05, "Bader_charge_e": 1.11, "moment_muB": 0.0}, "emptiest_Ru_site_before_it_was_emptied": {"height_A": 0.0, "neighbours_A": {"Ru": [2.53, 2.53, 2.53, 2.53, 2.59, 2.64, 2.64, 2.64, 2.64, 2.7, 2.7]}, "next_atom_beyond_those_A": 3.55, "Voronoi_volume_A3": 12.9}, "nearest_atom_to_that_site_now_A": 2.4, "V_to_that_A": 2.66, "over_the_lowest_form_eV": {"r²SCAN": 0.0}}, {"form": "B", "V": {"height_A": 3.14, "neighbours_A": {"Ru": [2.42, 2.46, 2.49, 2.52, 2.53, 2.58, 2.59, 2.64, 2.68, 2.83]}, "next_atom_beyond_those_A": 3.43, "Voronoi_volume_A3": 13.0, "from_the_nearest_Ru_site_A": 0.3, "Bader_charge_e": 1.11, "moment_muB": 0.0}, "emptiest_Ru_site_before_it_was_emptied": {"height_A": 2.92, "neighbours_A": {"Ru": [2.6, 2.6, 2.63, 2.63, 2.63, 2.65, 2.65, 2.7, 2.7, 2.74, 2.74, 2.94]}, "next_atom_beyond_those_A": 3.77, "Voronoi_volume_A3": 13.6}, "nearest_atom_to_that_site_now_A": 2.28, "V_to_that_A": 2.68, "over_the_lowest_form_eV": {"r²SCAN": 0.55}}, {"form": "C", "V": {"height_A": 1.93, "neighbours_A": {"Ru": [2.39, 2.51, 2.51, 2.53, 2.57, 2.71, 2.75, 2.76, 2.87, 2.9, 2.95]}, "next_atom_beyond_those_A": 3.53, "Voronoi_volume_A3": 14.0, "from_the_nearest_Ru_site_A": 0.09, "Bader_charge_e": 1.11, "moment_muB": 0.0}, "emptiest_Ru_site_before_it_was_emptied": {"height_A": 1.95, "neighbours_A": {"Ru": [2.53, 2.53, 2.59, 2.6, 2.6, 2.67, 2.67, 2.7, 2.7, 2.81, 2.93, 2.93]}, "next_atom_beyond_those_A": 3.66, "Voronoi_volume_A3": 13.6}, "nearest_atom_to_that_site_now_A": 2.34, "V_to_that_A": 2.69, "over_the_lowest_form_eV": {"r²SCAN": 0.77}}, {"form": "D", "V": {"height_A": 2.88, "neighbours_A": {"Ru": [2.54, 2.54, 2.57, 2.61, 2.61, 2.61, 2.71, 2.73, 2.8, 2.81, 2.99]}, "next_atom_beyond_those_A": 3.71, "Voronoi_volume_A3": 14.8, "from_the_nearest_Ru_site_A": 0.1, "Bader_charge_e": 1.15, "moment_muB": -0.0}, "emptiest_Ru_site_before_it_was_emptied": {"height_A": 1.31, "neighbours_A": {"Ru": [2.62, 2.64, 2.64, 2.65, 2.65, 2.67, 2.67, 2.7, 2.7, 2.71, 2.71, 2.81]}, "next_atom_beyond_those_A": 3.66, "Voronoi_volume_A3": 13.6}, "nearest_atom_to_that_site_now_A": 2.49, "V_to_that_A": 2.57, "over_the_lowest_form_eV": {"r²SCAN": 1.16}}, {"form": "E", "V": {"height_A": 1.36, "neighbours_A": {"Ru": [2.53, 2.6, 2.62, 2.65, 2.66, 2.67, 2.69, 2.74, 2.76, 2.83, 3.01, 3.27]}, "next_atom_beyond_those_A": 3.66, "Voronoi_volume_A3": 15.0, "from_the_nearest_Ru_site_A": 0.21, "Bader_charge_e": 1.16, "moment_muB": 0.0}, "emptiest_Ru_site_before_it_was_emptied": {"height_A": 2.92, "neighbours_A": {"Ru": [2.6, 2.6, 2.63, 2.63, 2.63, 2.65, 2.65, 2.7, 2.7, 2.74, 2.74, 2.94]}, "next_atom_beyond_those_A": 3.77, "Voronoi_volume_A3": 13.6}, "nearest_atom_to_that_site_now_A": 2.43, "V_to_that_A": 2.46, "over_the_lowest_form_eV": {"r²SCAN": 1.19}}], "lowest_form_over_the_lowest_state_of_V_here_eV": {"r²SCAN": 1.55, "PBEsol": 1.69, "RPBE": 1.49}, "main_hops": [{"hop": 1, "between_forms": ["E", "D"], "atoms_that_move_A": [["V", 2.38]], "V_at_the_top": {"height_A": 2.22, "neighbours_A": {"Ru": [2.34, 2.37, 2.45, 2.45]}, "next_atom_beyond_those_A": 2.76, "Voronoi_volume_A3": 16.2, "Bader_charge_e": 1.15, "moment_muB": 0.0}, "top_over_its_two_ends_eV": {"r²SCAN": [0.72, 0.76]}, "top_over_the_lowest_form_eV": {"r²SCAN": 1.91}}, {"hop": 2, "between_forms": ["C", "C"], "atoms_that_move_A": [["V", 2.68]], "V_at_the_top": {"height_A": 2.07, "neighbours_A": {"Ru": [2.22, 2.28, 2.32]}, "next_atom_beyond_those_A": 2.79, "Voronoi_volume_A3": 16.6, "Bader_charge_e": 1.16, "moment_muB": 0.0}, "top_over_its_two_ends_eV": {"r²SCAN": [1.56, 1.56]}, "top_over_the_lowest_form_eV": {"r²SCAN": 2.33}}, {"hop": 3, "between_forms": ["one that isn't listed", "one that isn't listed"], "atoms_that_move_A": [["Ru", 2.29]], "Ru_at_the_top": {"height_A": 2.13, "neighbours_A": {"V": [2.27], "Ru": [2.5, 2.53, 2.56, 2.66, 2.86, 2.96]}, "next_atom_beyond_those_A": 3.19, "Voronoi_volume_A3": 16.5, "Bader_charge_e": -0.15, "moment_muB": -0.0}, "top_over_the_lowest_form_eV": {"r²SCAN": 2.49}}, {"hop": 4, "between_forms": ["B", "D"], "atoms_that_move_A": [["Ru", 2.34]], "Ru_at_the_top": {"height_A": 2.21, "neighbours_A": {"V": [2.33], "Ru": [2.51, 2.54, 2.56, 2.64, 2.85, 2.97]}, "next_atom_beyond_those_A": 3.06, "Voronoi_volume_A3": 16.6, "Bader_charge_e": -0.12, "moment_muB": -0.0}, "top_over_its_two_ends_eV": {"r²SCAN": [2.06, 1.46]}, "top_over_the_lowest_form_eV": {"r²SCAN": 2.61}}], "lowest_route_along_[1-210]": {"hops_in_a_repeat": 8, "repeat_A": {"[1-210]": 2.7, "[10-1-1]": 0.0}, "highest_hop": 2, "migration_barrier_eV": {"r²SCAN": 2.33, "PBEsol": 2.46, "RPBE": 2.15}}, "lowest_route_along_[10-1-1]": {"hops_in_a_repeat": 13, "repeat_A": {"[1-210]": 0.0, "[10-1-1]": 6.33}, "highest_hop": 4, "migration_barrier_eV": {"r²SCAN": 2.61, "PBEsol": 2.69, "RPBE": 2.39}}}, {"defect": "V as an interstitial, or on a site beside an interstitial Ru atom", "searched": {"PET-MAD": {"starts": 136, "forms": 55, "paths": 886}, "r²SCAN": {"forms": 19, "paths": 13, "further_tops_looked_at": 11}}, "forms": [{"form": "A", "V": {"height_A": 0.75, "neighbours_A": {"Ru": [2.18, 2.18, 2.23, 2.4]}, "next_atom_beyond_those_A": 2.66, "Voronoi_volume_A3": 12.4, "from_the_nearest_Ru_site_A": 1.5, "Bader_charge_e": 1.08, "moment_muB": 0.0}, "over_the_lowest_form_eV": {"r²SCAN": 0.0}}, {"form": "B", "V": {"height_A": 1.37, "neighbours_A": {"Ru": [2.61, 2.64, 2.64, 2.66, 2.67, 2.68, 2.69, 2.69, 2.72, 2.8, 2.81, 2.82]}, "next_atom_beyond_those_A": 3.55, "Voronoi_volume_A3": 14.1, "from_the_nearest_Ru_site_A": 0.07, "Bader_charge_e": 1.16, "moment_muB": 0.0}, "Ru_atom_farthest_off_a_site": {"height_A": 0.65, "neighbours_A": {"Ru": [2.25, 2.25, 2.31, 2.47]}, "next_atom_beyond_those_A": 2.74, "Voronoi_volume_A3": 13.1, "from_the_nearest_Ru_site_A": 1.46}, "V_to_that_A": 3.55, "host_atoms_well_off_their_sites": 2, "over_the_lowest_form_eV": {"r²SCAN": 0.89}}, {"form": "C", "V": {"height_A": 1.17, "neighbours_A": {"Ru": [2.55, 2.56, 2.62, 2.62, 2.62, 2.67, 2.67, 2.71, 2.71, 2.82, 2.94, 2.95]}, "next_atom_beyond_those_A": 3.5, "Voronoi_volume_A3": 13.9, "from_the_nearest_Ru_site_A": 0.37, "Bader_charge_e": 1.15, "moment_muB": 0.0}, "Ru_atom_farthest_off_a_site": {"height_A": 3.77, "neighbours_A": {"Ru": [2.26, 2.26, 2.32, 2.47, 2.65, 2.66, 2.72, 2.72]}, "next_atom_beyond_those_A": 2.89, "Voronoi_volume_A3": 12.8, "from_the_nearest_Ru_site_A": 1.39}, "V_to_that_A": 5.74, "host_atoms_well_off_their_sites": 3, "over_the_lowest_form_eV": {"r²SCAN": 1.13}}, {"form": "D", "V": {"height_A": 1.62, "neighbours_A": {"Ru": [2.35, 2.53, 2.55, 2.58, 2.58, 2.58, 2.61, 2.64, 2.76, 2.78, 2.91]}, "next_atom_beyond_those_A": 3.24, "Voronoi_volume_A3": 13.1, "from_the_nearest_Ru_site_A": 0.8, "Bader_charge_e": 1.14, "moment_muB": 0.0}, "Ru_atom_farthest_off_a_site": {"height_A": 3.51, "neighbours_A": {"Ru": [2.3, 2.36, 2.47, 2.47, 2.6, 2.7, 2.72, 2.83, 2.95, 2.95]}, "next_atom_beyond_those_A": 3.54, "Voronoi_volume_A3": 13.8, "from_the_nearest_Ru_site_A": 1.19}, "V_to_that_A": 4.28, "host_atoms_well_off_their_sites": 4, "over_the_lowest_form_eV": {"r²SCAN": 1.54}}], "lowest_form_over_the_lowest_state_of_V_here_eV": {"r²SCAN": 3.4, "PBEsol": 3.67, "RPBE": 3.24}, "main_hops": [{"hop": 1, "between_forms": ["A", "A"], "atoms_that_move_A": [["V", 2.55], ["Ru", 0.89]], "V_at_the_top": {"height_A": 1.14, "neighbours_A": {"Ru": [2.02, 2.19, 2.38, 2.39, 2.56, 2.57]}, "next_atom_beyond_those_A": 2.71, "Voronoi_volume_A3": 11.9, "Bader_charge_e": 0.98, "moment_muB": 0.0}, "top_over_its_two_ends_eV": {"r²SCAN": [0.48, 0.48]}, "top_over_the_lowest_form_eV": {"r²SCAN": 0.48}}, {"hop": 2, "between_forms": ["A", "D"], "atoms_that_move_A": [["Ru", 1.48], ["Ru", 1.37], ["Ru", 1.19], ["V", 1.15], ["Ru", 1.12]], "V_at_the_top": {"height_A": 1.62, "neighbours_A": {"Ru": [2.32, 2.53, 2.53, 2.55, 2.57, 2.58, 2.58, 2.67, 2.78, 2.81, 2.89]}, "next_atom_beyond_those_A": 3.3, "Voronoi_volume_A3": 13.0, "Bader_charge_e": 1.14, "moment_muB": 0.0}, "top_over_its_two_ends_eV": {"r²SCAN": [1.79, 0.26]}, "top_over_the_lowest_form_eV": {"r²SCAN": 1.79}}, {"hop": 3, "between_forms": ["C", "one that isn't listed"], "atoms_that_move_A": [["Ru", 1.31], ["Ru", 0.99]], "Ru_at_the_top": {"height_A": 3.2, "neighbours_A": {"Ru": [2.28, 2.35, 2.48, 2.61, 2.65, 2.65, 2.76]}, "next_atom_beyond_those_A": 2.98, "Voronoi_volume_A3": 14.2, "Bader_charge_e": 0.01, "moment_muB": -0.0}, "top_over_the_lowest_form_eV": {"r²SCAN": 1.99}}, {"hop": 4, "between_forms": ["B", "C"], "atoms_that_move_A": [["Ru", 1.83], ["Ru", 1.8], ["Ru", 1.36], ["Ru", 1.22], ["Ru", 1.09]], "Ru_at_the_top": {"height_A": 1.94, "neighbours_A": {"Ru": [2.25, 2.26, 2.41, 2.45, 2.51, 2.7], "V": [2.73]}, "next_atom_beyond_those_A": 2.93, "Voronoi_volume_A3": 13.0, "Bader_charge_e": -0.09, "moment_muB": 0.0}, "top_over_its_two_ends_eV": {"r²SCAN": [1.19, 0.95]}, "top_over_the_lowest_form_eV": {"r²SCAN": 2.08}}], "lowest_route_along_[1-210]": {"hops_in_a_repeat": 1, "repeat_A": {"[1-210]": 2.7, "[10-1-1]": 0.0}, "highest_hop": 1, "migration_barrier_eV": {"r²SCAN": 0.48, "PBEsol": 0.42, "RPBE": 0.46}}, "lowest_route_along_[10-1-1]": {"hops_in_a_repeat": 14, "repeat_A": {"[1-210]": 0.0, "[10-1-1]": 6.33}, "highest_hop": 4, "migration_barrier_eV": {"r²SCAN": 2.08, "PBEsol": 2.12, "RPBE": 1.84}}}], "result": {"in the perfect crystal": {"carried_in_r²SCAN_by": "V in place of Ru, with one Ru vacancy", "activation_energy_eV": {"r²SCAN": 4.96, "PBEsol": 5.25, "RPBE": 4.64}}, "along [1-210]": {"carried_in_r²SCAN_by": "V in place of Ru, with one Ru vacancy", "activation_energy_eV": {"r²SCAN": 3.88, "PBEsol": 4.08, "RPBE": 3.63}}, "along [10-1-1]": {"carried_in_r²SCAN_by": "V in place of Ru, with one Ru vacancy", "activation_energy_eV": {"r²SCAN": 4.16, "PBEsol": 4.38, "RPBE": 3.88}}, "segregation_energy_eV_negative_if_bound": {"r²SCAN": -0.42, "PBEsol": -0.42, "RPBE": -0.36}, "easiest_top_over_the_lowest_state_in_the_perfect_crystal_eV": {"r²SCAN": 3.45, "PBEsol": 3.67, "RPBE": 3.27}, "easiest_direction_less_the_perfect_crystal_eV": {"r²SCAN": -1.08, "PBEsol": -1.17, "RPBE": -1.01}, "agreement": "The methods agree on the sign. In r²SCAN, PBEsol and RPBE the activation energy is lower along the boundary. They span 0.16 eV, or 14% of the largest.", "with_the_segregation_energy_counted": {"about": "That difference plus the segregation energy is the change in the activation energy of the flux of V, while it's dilute and in equilibrium with the perfect crystal. A strongly bound one soon fills its sites, and then gains less.", "easiest_direction_less_the_perfect_crystal_eV": {"r²SCAN": -1.5, "PBEsol": -1.58, "RPBE": -1.37}, "agreement": "The methods agree on the sign. In r²SCAN, PBEsol and RPBE that flux has a lower activation energy along the boundary. They span 0.21 eV, or 13% of the largest."}, "log10_rates": {"about": "The common logarithm of (kT/h) exp(−E/kT), per second, with that activation energy as E. The prefactor is assumed, and entropies and correlation are left out, so it may be off by a few powers of ten.", "at_100_C": {"easiest direction": {"r²SCAN": -39.5, "PBEsol": -42.2, "RPBE": -36.1, "spread": 6.1}, "perfect crystal": {"r²SCAN": -54.1, "PBEsol": -58.0, "RPBE": -49.8, "spread": 8.2}}, "at_400_C": {"easiest direction": {"r²SCAN": -15.9, "PBEsol": -17.4, "RPBE": -14.0, "spread": 3.4}, "perfect crystal": {"r²SCAN": -24.0, "PBEsol": -26.2, "RPBE": -21.6, "spread": 4.6}}}}, "structures": {"of": "V in place of Ru, with one Ru vacancy, at the boundary, relaxed in r²SCAN", "cell_A": [[5.4082, 6.3328, 0.0], [-5.4082, 6.3328, 0.0], [0.0, 0.0, 25.3881]], "boundary_at_z_A": 12.69, "symbols": "Ru Ru Ru Ru Ru Ru Ru Ru Ru Ru Ru Ru Ru Ru Ru Ru Ru Ru Ru Ru Ru Ru Ru Ru Ru Ru Ru Ru Ru Ru Ru Ru Ru Ru Ru Ru Ru Ru Ru Ru Ru Ru Ru Ru Ru Ru Ru Ru Ru Ru Ru Ru Ru Ru Ru Ru Ru Ru Ru Ru Ru Ru Ru Ru Ru Ru Ru Ru Ru Ru Ru Ru Ru Ru Ru Ru Ru Ru Ru Ru Ru Ru Ru Ru Ru Ru Ru Ru Ru Ru Ru Ru Ru Ru Ru Ru Ru Ru Ru Ru Ru Ru Ru Ru Ru Ru Ru Ru Ru Ru Ru Ru Ru Ru Ru Ru Ru Ru Ru Ru Ru Ru Ru Ru Ru Ru V", "lowest_form_A": [[-2.7, 10.18, 0.0], [-2.7, 7.59, 0.0], [-1.35, 12.03, 1.31], [-1.35, 9.3, 1.95], [-1.35, 9.3, 23.44], [-1.35, 12.03, 24.08], [0.0, 3.85, 0.0], [0.0, 1.26, 0.0], [1.35, 5.7, 1.31], [1.35, 2.97, 1.95], [1.35, 2.97, 23.44], [1.35, 5.7, 24.08], [0.0, 10.18, 0.0], [0.0, 7.59, 0.0], [1.35, 12.03, 1.31], [1.35, 9.3, 1.95], [1.35, 9.3, 23.44], [1.35, 12.03, 24.08], [2.7, 10.18, 0.0], [2.7, 7.59, 0.0], [4.06, 12.03, 1.31], [4.06, 9.3, 1.95], [4.06, 9.3, 23.44], [4.06, 12.03, 24.08], [-2.7, 7.3, 2.94], [-2.7, 11.05, 3.46], [-1.35, 9.06, 4.55], [-1.35, 6.48, 5.04], [-2.7, 10.79, 6.11], [-2.7, 8.2, 6.65], [-1.35, 12.52, 7.7], [-1.35, 9.93, 8.2], [-2.7, 7.93, 9.31], [-2.69, 11.68, 9.84], [-1.35, 9.68, 10.81], [-1.34, 6.99, 11.4], [-2.71, 11.38, 12.69], [-1.34, 6.99, 13.99], [-1.35, 9.69, 14.58], [-2.69, 11.68, 15.55], [-2.7, 7.93, 16.08], [-1.35, 9.93, 17.19], [-1.35, 12.52, 17.69], [-2.7, 8.2, 18.74], [-2.7, 10.79, 19.27], [-1.35, 6.48, 20.34], [-1.35, 9.06, 20.84], [-2.7, 11.05, 21.93], [-2.7, 7.3, 22.45], [0.0, 0.97, 2.94], [0.0, 4.72, 3.46], [1.35, 2.73, 4.55], [1.35, 0.14, 5.05], [0.0, 4.45, 6.12], [0.0, 1.86, 6.66], [1.36, 6.18, 7.71], [1.36, 3.6, 8.23], [0.0, 1.6, 9.32], [-0.0, 5.35, 9.82], [1.31, 3.34, 10.88], [1.34, 0.65, 11.41], [0.01, 4.95, 12.69], [1.34, 0.65, 13.98], [1.31, 3.34, 14.51], [-0.0, 5.35, 15.57], [0.0, 1.6, 16.07], [1.36, 3.6, 17.16], [1.36, 6.18, 17.68], [0.0, 1.86, 18.73], [0.0, 4.45, 19.26], [1.35, 0.14, 20.34], [1.35, 2.73, 20.84], [0.0, 4.72, 21.92], [0.0, 0.97, 22.45], [0.0, 7.3, 2.94], [0.0, 11.05, 3.46], [1.35, 9.06, 4.54], [1.35, 6.47, 5.05], [0.0, 10.8, 6.1], [0.0, 8.19, 6.65], [1.36, 12.52, 7.69], [1.36, 9.92, 8.18], [-0.0, 7.93, 9.27], [-0.01, 11.7, 9.8], [1.34, 9.71, 10.74], [1.34, 6.96, 11.39], [0.08, 8.82, 12.69], [-0.0, 11.41, 12.69], [1.34, 6.96, 14.0], [1.34, 9.71, 14.65], [-0.01, 11.7, 15.59], [-0.0, 7.93, 16.11], [1.35, 9.92, 17.21], [1.36, 12.52, 17.7], [0.0, 8.19, 18.74], [0.0, 10.8, 19.29], [1.35, 6.47, 20.34], [1.35, 9.06, 20.84], [0.0, 11.05, 21.93], [0.0, 7.3, 22.45], [2.7, 7.3, 2.94], [2.7, 11.05, 3.46], [4.06, 9.06, 4.55], [4.06, 6.47, 5.05], [2.71, 10.79, 6.1], [2.71, 8.19, 6.65], [4.05, 12.51, 7.7], [4.06, 9.93, 8.23], [2.71, 7.92, 9.29], [2.72, 11.69, 9.84], [4.12, 9.67, 10.85], [4.08, 7.0, 11.4], [2.68, 8.81, 12.69], [2.73, 11.42, 12.69], [4.08, 7.0, 13.99], [4.12, 9.67, 14.54], [2.72, 11.69, 15.55], [2.71, 7.92, 16.1], [4.06, 9.93, 17.16], [4.05, 12.52, 17.68], [2.71, 8.19, 18.74], [2.71, 10.79, 19.28], [4.06, 6.47, 20.34], [4.06, 9.06, 20.84], [2.7, 11.05, 21.93], [2.7, 7.3, 22.45], [-2.75, 8.79, 12.7]], "top_of_the_easiest_route_A": [[-2.7, 10.18, 0.0], [-2.7, 7.59, 0.0], [-1.35, 12.03, 1.31], [-1.35, 9.3, 1.95], [-1.35, 9.3, 23.44], [-1.35, 12.03, 24.08], [0.0, 3.85, 0.0], [0.0, 1.26, 0.0], [1.35, 5.7, 1.31], [1.35, 2.97, 1.95], [1.35, 2.97, 23.44], [1.35, 5.7, 24.08], [0.0, 10.18, 0.0], [0.0, 7.59, 0.0], [1.35, 12.03, 1.31], [1.35, 9.3, 1.95], [1.35, 9.3, 23.44], [1.35, 12.03, 24.08], [2.7, 10.18, 0.0], [2.7, 7.59, 0.0], [4.06, 12.03, 1.31], [4.06, 9.3, 1.95], [4.06, 9.3, 23.44], [4.06, 12.03, 24.08], [-2.7, 7.3, 2.92], [-2.7, 11.05, 3.45], [-1.35, 9.06, 4.53], [-1.35, 6.46, 5.03], [-2.7, 10.78, 6.1], [-2.7, 8.18, 6.6], [-1.34, 12.51, 7.7], [-1.36, 9.92, 8.2], [-2.7, 7.83, 9.16], [-2.7, 11.73, 9.78], [-1.35, 6.94, 11.41], [-2.7, 8.83, 12.72], [-2.7, 11.48, 12.81], [-1.33, 7.0, 14.01], [-1.32, 9.71, 14.62], [-2.7, 11.7, 15.59], [-2.7, 7.96, 16.12], [-1.35, 9.95, 17.22], [-1.35, 12.54, 17.71], [-2.7, 8.21, 18.76], [-2.7, 10.81, 19.31], [-1.35, 6.48, 20.35], [-1.35, 9.07, 20.85], [-2.7, 11.06, 21.94], [-2.7, 7.31, 22.46], [-0.0, 0.97, 2.93], [0.0, 4.72, 3.44], [1.35, 2.72, 4.53], [1.35, 0.12, 5.03], [0.01, 4.45, 6.08], [0.01, 1.86, 6.63], [1.34, 6.18, 7.71], [1.36, 3.59, 8.2], [0.0, 1.58, 9.28], [0.04, 5.3, 9.8], [1.36, 0.6, 11.4], [0.06, 2.54, 12.56], [-0.0, 5.12, 12.75], [1.34, 0.67, 14.0], [1.33, 3.38, 14.62], [0.0, 5.38, 15.61], [0.0, 1.62, 16.14], [1.36, 3.62, 17.22], [1.36, 6.2, 17.71], [0.0, 1.88, 18.76], [-0.0, 4.47, 19.3], [1.35, 0.15, 20.35], [1.35, 2.74, 20.85], [0.0, 4.73, 21.94], [0.0, 0.98, 22.46], [0.0, 7.3, 2.93], [0.0, 11.05, 3.44], [1.35, 9.05, 4.54], [1.36, 6.46, 5.04], [-0.0, 10.78, 6.08], [-0.01, 8.19, 6.63], [1.33, 12.48, 7.68], [1.34, 9.9, 8.17], [0.0, 7.91, 9.28], [-0.03, 11.63, 9.8], [1.38, 9.7, 10.73], [1.35, 6.94, 11.4], [-0.05, 8.87, 12.56], [0.01, 11.45, 12.75], [1.32, 7.04, 13.99], [1.33, 9.7, 14.6], [0.0, 11.71, 15.61], [-0.0, 7.96, 16.14], [1.35, 9.95, 17.2], [1.36, 12.54, 17.71], [0.0, 8.21, 18.76], [0.0, 10.81, 19.3], [1.35, 6.48, 20.35], [1.35, 9.07, 20.85], [0.0, 11.06, 21.94], [0.0, 7.31, 22.46], [2.7, 7.3, 2.92], [2.7, 11.05, 3.45], [4.06, 9.05, 4.54], [4.05, 6.46, 5.04], [2.7, 10.78, 6.08], [2.7, 8.19, 6.63], [4.08, 12.48, 7.68], [4.08, 9.9, 8.17], [2.71, 7.97, 9.24], [2.71, 11.68, 9.78], [4.03, 9.7, 10.73], [4.07, 6.94, 11.4], [2.71, 8.82, 12.69], [2.71, 11.4, 12.72], [4.09, 7.04, 13.99], [4.08, 9.7, 14.6], [2.71, 11.69, 15.59], [2.71, 7.96, 16.13], [4.06, 9.95, 17.2], [4.05, 12.54, 17.71], [2.71, 8.21, 18.76], [2.7, 10.81, 19.3], [4.06, 6.48, 20.35], [4.06, 9.07, 20.85], [2.7, 11.06, 21.94], [2.7, 7.31, 22.46], [-2.7, 9.58, 10.62]]}, "notes_on_the_results": {"doubts": ["For V as an interstitial, or on a site beside an interstitial Ru atom, at the boundary: its highest hop along [10-1-1] moves 5 atoms at once, by 7.3 Å in all, in a cell only 8.3 Å wide, so its barrier may depend on that width."]}, "run_times": ["search for forms and paths on the learned potential PET-MAD, 21 runs (95 to 129 atoms): 2 to 2,240 s each on 8 vCPUs (AMD EPYC, Intel Xeon).", "search for forms and paths on the learned potential PET-MAD, 2 runs (127 to 129 atoms): 627 to 4,446 s each on 16 vCPUs (AMD EPYC, Intel Xeon).", "force constants on the learned potential PET-MAD, from which DFT's optimiser starts, 27 runs (127 to 129 atoms): 32 to 139 s each on 8 vCPUs (AMD EPYC, Intel Xeon).", "r²SCAN relaxations of forms, paths and saddles in the DFT code, 30 runs (127 to 129 atoms): 18 to 176 s each on one H100.", "r²SCAN single point, with a search for lower electronic states, in the DFT code, 25 runs (95 to 129 atoms): 24 to 53 s each on one H100.", "PBEsol stresses of the perfect crystal, for its lattice, in the DFT code (2 atoms): 13 s on 16 vCPUs (AMD EPYC).", "PBEsol single point, with a search for lower electronic states, in the DFT code, 10 runs (95 to 129 atoms): 18 to 28 s each on one H100.", "RPBE stresses of the perfect crystal, for its lattice, in the DFT code (2 atoms): 13 s on 16 vCPUs (AMD EPYC).", "RPBE single point, with a search for lower electronic states, in the DFT code, 10 runs (95 to 129 atoms): 17 to 29 s each on one H100.", "r²SCAN single point, with a search for lower electronic states, in the DFT code (128 atoms): 682 s on 16 vCPUs (AMD EPYC).", "PBEsol single point, with a search for lower electronic states, in the DFT code (128 atoms): 284 s on 16 vCPUs (AMD EPYC).", "RPBE single point, with a search for lower electronic states, in the DFT code (128 atoms): 331 s on 16 vCPUs (AMD EPYC).", "r²SCAN relaxations of forms, paths and saddles in the DFT code, 12 runs (95 to 96 atoms): 526 to 2,157 s each on 8 vCPUs (AMD EPYC 9755).", "r²SCAN relaxations of forms, paths and saddles in the DFT code, in which at least one calculation stopped for want of memory: 2,086 s on 8 vCPUs (AMD EPYC 9755).", "r²SCAN relaxations of forms, paths and saddles in the DFT code (95 atoms): 1,070 s on 16 vCPUs (AMD EPYC 9755).", "r²SCAN single point, with a search for lower electronic states, in the DFT code (96 atoms): 676 s on 8 vCPUs (AMD EPYC).", "PBEsol single point, with a search for lower electronic states, in the DFT code (96 atoms): 238 s on 8 vCPUs (AMD EPYC).", "RPBE single point, with a search for lower electronic states, in the DFT code (96 atoms): 251 s on 8 vCPUs (AMD EPYC)."]}